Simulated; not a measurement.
{"what": "One Ar atom of 35 eV hits bare Si₀.₅Ge₀.₅(100), with buckled dimers (p(2×2)), along the normal, as an ion from a plasma would", "aimed_at": "point 1 of an evenly scattered sequence", "series": "Other records change one of the energy, the projectile, the angle, the aim and the surface.", "method": "Born–Oppenheimer dynamics on r²SCAN forces from plane-wave PAW DFT in VASP, at a cutoff of 400 eV, with the PAW files Si_GW, Ge_d, H_GW and Ar_GW, the Γ point, Gaussian smearing of 0.08 eV and no dipole correction. Our script moved the atoms by velocity Verlet, with a varying time step. The slab was relaxed in r²SCAN, to forces of 0.04 eV/Å, and starts at rest, with no thermal or zero-point motion. The Ar arrives as a neutral atom with 35 eV far from the surface, and stands for an ion that has been neutralised on its way in. The atoms at the slab's back are on weak springs, with friction and a mass of at least 16 daltons, so that they take up the shock as a deep solid would. Atoms over 6.3 Å to the side of the first contact have a weaker friction, which takes up what would have spread sideways, unless the projectile has touched them or they're off their sites. Spin-polarised states are tried as atoms come loose. They're also tried every 70 steps while a bond is broken. If a trial's state is lower, and the atom or group that gains the moment is loose, that gets the difference back as motion, having been pulled back by too high a state. Otherwise the difference is lost. Whatever comes clear of the slab is taken out of the cell, and its energy is corrected for the rest of its way by calculating it and the slab apart. The run ends 60 fs after the last atom had 1 eV or was on its way out, or at a limit of time or steps. It goes on for up to 510 fs after the hardest collision while a halogen, or a projectile heavier than He, is driven in and most of the energy is potential, since it may then rebound. If a bond has changed, an atom other than H is over 2 Å from its place, or the slab has gained or lost an atom, it's then relaxed with its back held, which is a sudden quench.", "surface": "The slab was cut from the bulk crystal, with 7 atomic layers and an H-capped back. The lowest 2 layers and their H are held. The alloy is one random arrangement, with each layer half Ge and every dimer Si–Ge, whereas Ge gathers at a real face. For this impact it was repeated sideways, to 2 times the area. The cell is Ge₅₆Si₅₆H₃₂, over 245 Å², and 9.5 Å thick. Here only 64 atoms count as its back, and the rest are free.", "known_errors": "This is one trajectory, and no yield or mean. The first collision changes smoothly with the aim and the energy, but what leaves and what damage stays can change wholly with a shift of a few tenths of an Å, as a real surface's vibrations would bring. The surface is undamaged, where one under a plasma is soon disordered. The electrons stay in their ground state, so an ion's neutralisation energy and any heating of the electrons are left out. Along the part of its path that lies no more than 1 Å outside the slab, Lindhard and Scharff's formula puts the projectile's loss to them at 1.4 eV (4% of its energy), which is only a rough guide for so slow an atom. The usual cells' sizes and frictions were tested with the learned potential NEP89 and a ZBL repulsion, on 780 impacts of Ar at 25 to 75 eV on 13 surfaces, against cells of about 800 to 1,500 atoms, which for the amorphous ones were wider but no deeper. The projectile's fate was the same in 97%, and the energy that it kept differed by a mean 0.4% of the impact's. Where either cell lost an atom off its top, both lost as many in about 70%. The counts of broken bonds differed by 28% of their mean. This sort of impact hasn't been checked against measurements.", "depths": "Depths count down from the host's top, which is the highest atom of its own elements in the slab at rest, outside any loose molecule, and are negative above that. Bonds are judged by distance.", "first_atoms_near_the_line_of_flight_in_r²SCAN": [{"atom": "Ge", "depth_Å": 0.0, "off_the_line_by_Å": 0.8, "bonded_to": "2 Ge and 1 Si", "its_shortest_bond_Å": 2.46, "Bader_charge_e": 0.07}, {"atom": "Ge", "depth_Å": 1.46, "off_the_line_by_Å": 1.81, "bonded_to": "3 Ge and 1 Si", "its_shortest_bond_Å": 2.35, "Bader_charge_e": -0.14}, {"atom": "Ge", "depth_Å": 1.72, "off_the_line_by_Å": 1.97, "bonded_to": "1 Ge and 3 Si", "its_shortest_bond_Å": 2.38, "Bader_charge_e": -0.32}, {"atom": "Si", "depth_Å": 4.3, "off_the_line_by_Å": 1.89, "bonded_to": "3 Ge and 1 Si", "its_shortest_bond_Å": 2.36, "Bader_charge_e": 0.31}], "outcome_in_r²SCAN": "The Ar is reflected, and keeps 3.64 eV (10.4% of its energy). Nothing else leaves within 453 fs. Once relaxed, atoms of the slab that have moved by over 1 Å: 3 Ge and 5 Si (the deepest began 3.2 Å beneath the host's top), of which 1 took a like atom's place. The furthest move is 4.22 Å. Bonds between its remaining atoms that are broken: 6 Si–Si, 3 Ge–Si and 1 Ge–Ge. New ones: 8 Ge–Si, 6 Si–Si and 2 Ge–Ge (2.28 to 2.96 Å).", "the_trajectory_in_r²SCAN": {"fs": 453, "steps": 186, "the_projectile's_greatest_depth_Å": 0.23, "its_closest_approaches_Å": {"Ge": 1.49, "Si": 1.7}, "falls_to_a_lower_electronic_state": ["0.06 eV at 112 fs"], "what_came_clear": [{"what": "Ar", "through": "the top", "clear_after_fs": 195, "kinetic_energy_far_away_eV": 3.64, "degrees_from_the_normal": 18, "turned_by_degrees": 162, "cost_of_the_rest_of_its_way_when_taken_out_eV": 0.01}], "greatest_kinetic_energy_of_one_of_the_slab's_atoms_eV": {"Si": {"in_the_trajectory": 6.81, "from_a_head-on_collision_of_two_free_atoms": 33.94}, "Ge": {"in_the_trajectory": 16.76, "from_a_head-on_collision_of_two_free_atoms": 32.05}}, "where_the_energy_is_at_the_end_eV": {"the_motion_of_all_that_left": 3.64, "the_motion_of_all_that_stayed": 7.59, "potential_energy": 15.68, "taken_up_by_friction": 8.07, "lost_in_changes_of_electronic_state": 0.06, "lost_by_the_total's_error": -0.05}, "some_steps": {"columns": ["fs", "the projectile's depth, Å", "its kinetic energy, eV", "its nearest atom, Å", "the slab's kinetic energy, eV", "the potential energy, eV"], "rows": [[1.0, -3.77, 34.99, "Ge 3.85", 0.0, 0.01], [6.0, -3.12, 34.86, "Ge 3.22", 0.0, 0.13], [11.0, -2.47, 34.13, "Ge 2.60", 0.0, 0.87], [16.2, -1.82, 31.11, "Ge 2.01", 0.07, 3.83], [21.8, -1.19, 19.58, "Ge 1.54", 1.95, 13.52], [23.1, -1.07, 15.66, "Ge 1.49", 3.83, 15.63], [29.5, -0.72, 13.0, "Ge 1.82", 15.58, 6.32], [37.5, -0.47, 14.77, "Ge 2.68", 16.83, 3.41], [60.6, 0.12, 12.57, "Si 2.15", 15.43, 7.04], [102.7, -0.67, 3.35, "Ge 3.15", 17.26, 14.32], [135.7, -1.92, 3.49, "Ge 3.10", 11.47, 19.39], [182.9, -3.78, 3.65, "Ge 3.92", 6.84, 22.9], [224.9, null, null, null, 9.11, 19.61], [434.9, null, null, null, 7.97, 15.67]]}}, "the_hardest_collision": {"about": "The step with the greatest force on the projectile, before anything had left. Its potential energy counts from the slab at rest and the projectile far away, and is a single point in each method on r²SCAN's structures. ", "fs": 23.1, "depth_Å": -1.07, "nearest_atom": "Ge", "distance_Å": 1.49, "r²SCAN_force_eV_per_Å": 55.2, "the_projectile's_kinetic_energy_eV": 15.66, "potential_energy_eV": {"r²SCAN": 15.63, "r²SCAN+rVV10": 15.48, "PBEsol": 14.93, "RPBE": 16.05}, "the_methods'_spread": "1.12 eV, which is 3% of the impact's energy"}, "afterwards": {"about": "The slab was relaxed in r²SCAN to forces of 0.04 eV/Å, which can leave a few tenths of an eV of strain. The lasting energy is that of this slab, and of each atom or group that was taken out, relaxed and at rest, over the untouched slab's and the free projectile's. The other methods' are single points on r²SCAN's structures. One k-point couples the damage to its periodic images, so each method's value includes +0.99 eV, by which a shifted 2×2 mesh changes r²SCAN's on the same structures.", "lasting_energy_eV (negative is downhill)": {"r²SCAN": 3.68, "r²SCAN+rVV10": 3.61, "PBEsol": 2.87, "RPBE": 3.23}, "methods_on_its_sign": "they agree", "starting_places_with_no_like_atom_within_1_Å": "3 Ge and 4 Si", "the_furthest_moves_of_over_1_Å": ["Si from -2.26 2.05 -0.95 to -5.06 5.19 -0.62", "Si from 3.27 -3.50 -0.97 to 6.69 -4.01 -1.92", "Si from 6.75 -3.99 -1.75 to 9.11 -5.82 -0.55", "Ge from 5.10 -4.85 -0.06 to 7.56 -4.47 0.86", "Ge from -0.47 0.65 0.00 to -1.16 1.77 -1.97", "Si from -1.43 4.09 -1.74 to -3.40 3.57 -1.10", "Si from -0.13 2.80 -3.23 to 0.56 3.45 -2.50", "Ge from 0.20 -6.02 -0.07 to 0.84 -5.90 -0.89"]}, "starting_structure": {"about": "36 atoms at and beneath the first contact, relaxed in r²SCAN. All places are in Cartesian Å, with x and y from the aim, and z from the host's top. The line of flight crosses x = y = 0 at z = 1.96.", "cell": [[11.067, 11.067, 0.0], [-11.067, 11.067, 0.0], [0.0, 0.0, 23.5]], "r²SCAN_gap_on_these_k-points_eV": 0.59, "atoms": ["Ge -0.47 0.65 0.00", "Ge -5.33 -0.61 -0.01", "Ge 5.74 -0.61 -0.01", "Ge 0.20 5.04 -0.07", "Ge 0.20 -6.02 -0.07", "Si 2.00 3.64 -0.92", "Si -3.51 -1.97 -0.94", "Si -2.26 2.05 -0.95", "Si 3.27 -3.50 -0.97", "Ge -4.41 1.23 -1.45", "Ge 6.66 1.23 -1.45", "Ge -1.35 -1.20 -1.46", "Ge 4.16 4.36 -1.48", "Si 1.19 -4.32 -1.54", "Ge 1.24 1.53 -1.72", "Si -1.43 4.09 -1.74", "Si 4.11 -1.46 -1.75", "Si -4.31 -4.00 -1.75", "Ge -0.06 -2.76 -2.89", "Ge 5.37 2.75 -2.92", "Si -2.87 -5.50 -2.92", "Si -2.87 5.57 -2.92", "Si 2.69 0.03 -2.97", "Ge -2.88 0.03 -3.10", "Ge 2.64 -5.50 -3.13", "Ge 2.64 5.56 -3.13", "Si -0.13 2.80 -3.23", "Si 5.42 -2.75 -3.23", "Si 1.32 -1.35 -4.30", "Ge -1.52 -4.12 -4.38", "Si 4.00 1.40 -4.41", "Si -1.47 1.39 -4.48", "Ge -4.31 -1.32 -4.57", "Ge 1.24 4.17 -4.58", "Ge -0.07 -0.02 -5.75", "Ge 2.66 -2.71 -5.78"]}, "run_times": ["r²SCAN relaxation in VASP (144 atoms): 4,425 s on 32 vCPUs (AMD EPYC).", "single points of a free atom or molecule in VASP, in several spin states (r²SCAN) (1 atoms): 32 s on 16 vCPUs (AMD EPYC).", "a leg of a r²SCAN trajectory in VASP, 6 runs (145 atoms): 3,834 to 7,774 s each on 32 vCPUs (AMD EPYC, Intel Xeon).", "r²SCAN relaxation in VASP, after an impact, 2 runs (144 atoms): 3,595 to 7,108 s each on 32 vCPUs (AMD EPYC).", "single points in VASP (r²SCAN, r²SCAN+rVV10, PBEsol, RPBE), 3 runs (144 to 145 atoms): 458 to 1,728 s each on 32 vCPUs (AMD EPYC, Intel Xeon).", "single points of a free atom or molecule in VASP, in several spin states (r²SCAN, r²SCAN+rVV10, PBEsol, RPBE) (1 atoms): 54 s on 16 vCPUs (AMD EPYC).", "single point in VASP (r²SCAN), 2 runs (144 atoms): 846 to 922 s each on 32 vCPUs (AMD EPYC).", "r²SCAN single point in VASP, with Bader's charges by critic2 (144 atoms): 305 s on 32 vCPUs (AMD EPYC)."]}